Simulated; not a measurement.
{"series": "Adsorption of the hydrides of C, N, O and F on hydroxylated monoclinic ZrO₂(001), with 7.5 bridging OH per nm²", "what_changes": "the element", "about": "These values are gathered from the members' own records, and the series may have further members that aren't given here. A pair of members is compared in the methods that have both. The methods disagree on it if two put it in opposite orders, each by more than any stated margin, and it's otherwise too close to tell if one is within that margin. Signs are counted likewise. A percentage is null where the mean size is within the margin. Agreement between methods doesn't show that they're right.", "quantities": [{"quantity": "adsorption energy, in eV", "methods_and_checks": ["Plane-wave PAW DFT, with one adsorbate in a periodic slab's cell. A learned potential proposed the poses, r²SCAN+rVV10 relaxed the best, and the other functionals took its lowest structure, which they relaxed again on metals and left as it was elsewhere, so another form may be lower in them. Each value is for the lowest structure found in which the adsorbate stays whole, counted from the clean slab and the free adsorbate, and is negative for binding. A member that reacted in every start, or in effect in its lowest structure, is missing. Reactions weren't searched for and no barrier was calculated, so a member with no remark on a lower product may be only metastable too. Members can also differ in their cell, as each one's coverage shows, and unlike surfaces in their slab's thickness and in how fully they're ended."], "members": [{"member": "CH4", "note": "0.9 per nm²; no bond to the surface; its class is unchecked against measurements", "r²SCAN+rVV10": -0.23, "rev-vdW-DF2": -0.18, "RPBE-D3": -0.25, "HSE06-D3": -0.25, "ωB97M-V": -0.24}, {"member": "NH3", "note": "0.9 per nm²; N bonded to the surface's Zr at 2.41 Å, hydrogen-bonded; its class is unchecked against measurements", "r²SCAN+rVV10": -1.11, "rev-vdW-DF2": -0.99, "RPBE-D3": -0.92, "HSE06-D3": -1.06, "ωB97M-V": -1.1}, {"member": "H2O", "note": "0.9 per nm²; O bonded to the surface's Zr at 2.38 Å, hydrogen-bonded; its class is unchecked against measurements", "r²SCAN+rVV10": -0.94, "rev-vdW-DF2": -0.8, "RPBE-D3": -0.69, "HSE06-D3": -0.82, "ωB97M-V": -0.91}, {"member": "HF", "note": "0.9 per nm²; F bonded to the surface's Zr at 2.45 Å, hydrogen-bonded; the search also met a lower product of a reaction, at -1.56 eV in r²SCAN+rVV10; its class is unchecked against measurements", "r²SCAN+rVV10": -0.8, "rev-vdW-DF2": -0.69, "RPBE-D3": -0.57, "HSE06-D3": -0.63, "ωB97M-V": -0.69}], "agreement": {"margin": 0.05, "all methods": {"on_each_member's_sign": {"agree": 4, "disagree": 0}, "on_each_pair's_order": {"agree": 6, "disagree": 0}}, "rev-vdW-DF2 against r²SCAN+rVV10": {"on_each_member's_sign": {"agree": 4, "disagree": 0}, "on_each_pair's_order": {"agree": 6, "disagree": 0}, "mean_difference": 0.105, "mean_absolute_difference_as_percent_of_the_mean_size": 13.6, "mean_absolute_difference_in_changes_between_members_as_percent_of_their_mean_size": 10.1}, "RPBE-D3 against r²SCAN+rVV10": {"on_each_member's_sign": {"agree": 4, "disagree": 0}, "on_each_pair's_order": {"agree": 6, "disagree": 0}, "mean_difference": 0.163, "mean_absolute_difference_as_percent_of_the_mean_size": 22.4, "mean_absolute_difference_in_changes_between_members_as_percent_of_their_mean_size": 30.6}, "HSE06-D3 against r²SCAN+rVV10": {"on_each_member's_sign": {"agree": 4, "disagree": 0}, "on_each_pair's_order": {"agree": 6, "disagree": 0}, "mean_difference": 0.08, "mean_absolute_difference_as_percent_of_the_mean_size": 11.7, "mean_absolute_difference_in_changes_between_members_as_percent_of_their_mean_size": 23.0}, "ωB97M-V against r²SCAN+rVV10": {"on_each_member's_sign": {"agree": 4, "disagree": 0}, "on_each_pair's_order": {"agree": 6, "disagree": 0}, "mean_difference": 0.035, "mean_absolute_difference_as_percent_of_the_mean_size": 5.2, "mean_absolute_difference_in_changes_between_members_as_percent_of_their_mean_size": 13.7}}}]}